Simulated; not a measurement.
{"material": "Pa-3 PtP₂(110) on P31c Si₃N₄(10-10)", "family": "junctions of semiconductors and insulators", "design": {"substrate": "Si3N4 P31c", "film": "PtP2", "fit": 1}, "method": "One abrupt interface between two stoichiometric slabs in vacuum, at 0 K, with the film strained to the substrate. Indices are on the axes of each space group's standard setting. Each crystal was relaxed beforehand in r²SCAN+rVV10 in VASP. The learned potential PET-MAD ranked its faces and endings, and with D3 chose the arrangement, and but for magnetic metals and some other magnets set the film's thinning and inner displacements and each slab's far face, which DFT holds as they are. r²SCAN+rVV10 in our DFT code (PAW, 480 eV, dipole correction) relaxed up to 6 Å on each side of the interface, and the same atoms of each slab alone, for up to three pairs of endings. The values are those of the pair with the highest work of separation less the cost of its two cuts, which is the potential's less what the bare slabs gain in DFT. Band edges are those of the unstrained bulk crystals in HSE06, plus any spin–orbit shift from r²SCAN in VASP, lined up by the atoms' potentials in each slab's middle, and followed to the interface along any field there.", "check_against_measurements": {"summary": "The valence offsets were compared with published measurements on 103 pairs, whatever face was measured, and the conduction offsets on 40, many of them derived from measured gaps. They were 0.91 and 0.93 eV off (root mean square). Half of the valence offsets were within 0.38 eV, but 19 missed by over 1 eV, and the worst by 3.9 eV. Sorted afterwards, those with a face that is said to be made neutral by a partly filled plane, or with a warning of a field, did no better than predicting no change, and those with a gap of over 6 eV were about 1.2 eV off. The work and the dipole are unchecked. About a fifth of the library was added after this comparison: most of its magnets, ordered alloys and semimetals, every crystal of over 24 atoms, and those with Pr, Nd or a noble gas.", "properties": {"valence offset": {"bar": "missed, with a mean error in a change of 0.92 eV, against a bar of 0.35 and 1.76 for predicting no change", "least_change_taken_as_resolved": "0.95 eV"}, "conduction offset": {"bar": "missed, with a mean error in a change of 0.70 eV, against a bar of 0.35 and 1.42 for predicting no change", "least_change_taken_as_resolved": "0.95 eV"}}}, "warnings": ["Only those faces of Si₃N₄ that have small cells were tried, so it may have one of lower energy.", "Nothing tests how far the two crystals would react in time, or whether this interface could be grown. Other faces, endings or oxygen contents can give very different values."], "caution": "Some of these results are doubtful; see the notes after them.", "substrate": {"formula": "Si3N4", "space_group": "P31c", "lattice_lengths_A": [7.744, 7.744, 5.614], "face": "(10-10)", "cells_in_the_ending": 1, "outer_planes_before_relaxing": "Si, SiN at 0.7 Å, N₄ at 1.2 Å, Si at 1.7 Å (the cut goes through a plane of Si₂, and leaves it partly filled, with Si)", "on_the_relaxed_bare_face": "each element's outermost atom lies at a depth of 0.0 Å for Si and 0.1 Å for N", "hse06_gap_eV": 6.14, "r2scan_rvv10_gap_without_spin_orbit_coupling_eV": 5.31, "spin_orbit_coupling_included": false, "bare_ionisation_energy_eV": 6.66, "bare_electron_affinity_eV": 0.52}, "film": {"formula": "PtP2", "space_group": "Pa-3", "lattice_lengths_A": [5.713, 5.713, 5.713], "face": "(110)", "cells_in_the_ending": 1, "outer_planes_before_relaxing": "P, Pt₂P₂ at 0.9 Å, P₂ at 1.9 Å, Pt₂P₂ at 2.9 Å (the cut goes through a plane of P₂, and leaves it partly filled, with P)", "on_the_relaxed_bare_face": "each element's outermost atom lies at a depth of 0.0 Å for P and 1.1 Å for Pt", "note": "The lattice lengths are the unstrained crystal's, and the bare levels the strained film's.", "hse06_gap_eV": 1.76, "r2scan_rvv10_gap_without_spin_orbit_coupling_eV": 1.41, "spin_orbit_coupling_included": true, "bare_ionisation_energy_eV": 5.84, "bare_electron_affinity_eV": 4.08}, "fit": "1 cell of PtP₂(110) on 1 of Si₃N₄(10-10), with [001] along [0001], in 43.5 Å² and 150 atoms; the film is strained by −1.7% and −4.2% in the plane and +2.3% along its normal", "values": {"valence_offset_eV": 1.28, "conduction_offset_eV": -3.1, "work_of_separation_J_per_m2": 1.95, "shortest_distance_across_A": 1.68, "interface_dipole_eV": 0.46, "alignment": "straddling (type I), with the lower conduction edge in PtP₂ and the higher valence edge in PtP₂"}, "standard_errors": {}, "definitions": {"valence_offset_eV": "The film's valence edge less the substrate's.", "conduction_offset_eV": "The film's conduction edge less the substrate's.", "work_of_separation_J_per_m2": "The energy to part the interface into two relaxed slabs, with the film still strained.", "shortest_distance_across_A": "The shortest distance between an atom of the substrate and one of the film.", "interface_dipole_eV": "How far joining raises the film's levels against the substrate's, from where a common vacuum level puts them."}, "search": ["the learned potential PET-MAD, with D3's dispersion, relaxed 64 placings of 2 pairs of endings, and has a work of separation of 2.37 J/m² for this one", "Si₃N₄ ends, before relaxing and in one cell of its face, in Si, SiN at 0.7 Å, N₄ at 1.2 Å, Si at 1.7 Å (the cut goes through a plane of Si₂, and leaves it partly filled, with Si)", "PtP₂ ends, before relaxing and in one cell of its face, in P, Pt₂P₂ at 0.9 Å, P₂ at 1.9 Å, Pt₂P₂ at 2.9 Å (the cut goes through a plane of P₂, and leaves it partly filled, with P)"], "other_endings": ["in the same DFT with Si₃N₄ ending in N₂, Si₂N at 0.5 Å, Si at 1.1 Å, Si at 1.7 Å (the cut goes through a plane of N₄, and leaves it partly filled, with N₂), which ranks 0.29 J/m² behind: valence offset +1.56 eV, conduction offset −2.83 eV, dipole −1.04 eV and work of separation 1.88 J/m², with a bare ionisation energy of 8.43 eV for Si₃N₄ and P–N nearest across (its joined cell's furthest atom, of P, moved 0.54 Å; less sure, for states deep in a bare slab's gap and a rearranged bare slab)"], "bonding": "shortest distance across 1.68 Å (P–N, the film's atom first); contacts within 1.17 times their covalent radii and 0.7 Å of both atoms' shortest: P–N 4.6 per nm² at 1.68–1.71 Å, P–Si 2.3 per nm² at 2.20 Å, Pt–Si 4.6 per nm² at 2.38–2.44 Å, Pt–N 2.3 per nm² at 2.42 Å", "structure": {"cell_A": [[5.614, 0.0, 0.0], [0.0, 7.744, 0.0], [0.0, 0.0, 56.0]], "symbols": "Si Si N N N N N Si Si Si Si N N N N N N Si Si Si Si N N N N N Si Si Si Si N N N N N Si Si Si Si N N N N N N Si Si Si Si N N N N N Si Si Si Si N N N N N Si Si Si Si N N N N N N Si Si Si Si N N N N N Si Si P Pt Pt P P P P Pt Pt P P P P Pt Pt P P P P Pt Pt P P P P Pt Pt P P P P Pt Pt P P P P Pt Pt P P P P Pt Pt P P P P Pt Pt P P P P Pt Pt P P P P Pt Pt P P P", "substrate_atoms": 84, "positions_from_the_learned_potential_A": [[5.57, 0.75, 6.86], [2.64, 2.34, 7.49], [1.6, 1.05, 7.01], [4.28, 1.63, 7.34], [2.19, 3.83, 7.14], [0.08, 6.88, 7.35], [2.95, 6.31, 7.71], [1.68, 7.31, 7.97], [4.45, 6.42, 8.47], [4.41, 1.58, 9.15], [2.66, 4.72, 8.46], [4.35, 4.86, 9.15], [2.89, 2.3, 9.3], [1.59, 7.73, 9.64], [4.46, 7.7, 9.65], [0.17, 2.43, 9.64], [1.47, 4.97, 9.77], [5.58, 4.11, 10.08], [1.6, 1.61, 10.17], [1.62, 6.41, 10.72], [4.44, 7.4, 11.32], [0.22, 6.51, 11.74], [3.02, 6.5, 11.72], [5.3, 3.87, 11.81], [1.53, 1.69, 11.89], [4.34, 1.16, 12.19], [5.61, 2.3, 12.46], [5.61, 5.22, 12.85], [2.81, 1.35, 13.01], [2.81, 6.17, 13.4], [1.53, 5.03, 13.67], [4.34, 5.56, 13.97], [2.49, 7.74, 14.05], [0.22, 2.66, 14.15], [3.02, 2.63, 14.17], [1.64, 3.56, 14.58], [4.45, 2.56, 15.16], [4.45, 5.5, 15.71], [2.81, 0.22, 15.73], [4.34, 1.03, 15.98], [3.02, 6.32, 16.26], [1.64, 3.87, 16.28], [4.45, 3.87, 16.28], [0.22, 6.32, 16.3], [1.53, 1.03, 16.59], [5.61, 0.22, 16.83], [1.64, 5.5, 16.86], [1.64, 2.56, 17.4], [4.45, 3.56, 17.98], [0.22, 2.63, 18.4], [3.02, 2.66, 18.42], [5.3, 0.0, 18.52], [1.53, 5.56, 18.59], [4.34, 5.03, 18.9], [5.61, 6.17, 19.17], [5.61, 1.35, 19.55], [2.81, 5.22, 19.72], [2.81, 2.3, 20.1], [1.53, 1.16, 20.37], [4.34, 1.69, 20.67], [2.48, 3.88, 20.76], [0.22, 6.52, 20.85], [3.04, 6.5, 20.86], [1.65, 7.41, 21.27], [4.45, 6.44, 21.86], [4.46, 1.65, 22.4], [2.79, 4.13, 22.45], [4.32, 4.94, 22.73], [3.03, 2.48, 22.93], [1.64, 7.73, 22.96], [4.45, 0.01, 22.97], [0.21, 2.5, 23.01], [1.53, 4.94, 23.37], [5.61, 4.15, 23.58], [1.65, 1.62, 23.44], [1.69, 6.48, 24.19], [4.35, 7.44, 24.67], [0.22, 6.67, 25.15], [3.0, 6.63, 25.26], [5.26, 3.83, 25.27], [1.59, 1.64, 25.14], [4.35, 1.22, 25.44], [0.09, 2.19, 25.69], [2.87, 1.54, 26.3], [4.82, 2.61, 49.14], [2.61, 7.43, 48.09], [2.75, 3.22, 48.1], [0.47, 6.59, 48.36], [4.77, 0.6, 48.11], [0.49, 3.37, 47.45], [3.27, 5.34, 47.25], [5.47, 1.53, 46.03], [5.44, 5.4, 46.28], [3.29, 2.37, 46.06], [2.01, 0.66, 46.12], [2.03, 5.38, 45.39], [4.84, 7.29, 44.99], [2.65, 3.48, 44.09], [2.65, 7.3, 44.11], [0.46, 2.61, 44.06], [4.85, 4.36, 44.13], [0.46, 7.32, 43.22], [3.27, 1.51, 42.92], [5.45, 5.39, 42.04], [5.45, 1.51, 42.04], [3.26, 6.26, 42.04], [2.03, 4.51, 42.04], [2.02, 1.51, 41.15], [4.83, 3.45, 40.86], [2.65, 7.32, 39.97], [2.64, 3.45, 39.97], [0.45, 6.45, 39.97], [4.84, 0.45, 39.97], [0.46, 3.45, 39.09], [3.27, 5.39, 38.79], [5.45, 1.51, 37.9], [5.45, 5.39, 37.91], [3.26, 2.39, 37.91], [2.03, 0.64, 37.91], [2.02, 5.39, 37.02], [4.83, 7.32, 36.72], [2.65, 3.45, 35.84], [2.64, 7.32, 35.84], [0.45, 2.57, 35.84], [4.84, 4.33, 35.84], [0.46, 7.32, 34.95], [3.27, 1.51, 34.66], [5.45, 5.39, 33.77], [5.45, 1.51, 33.77], [3.26, 6.26, 33.77], [2.03, 4.51, 33.77], [2.02, 1.51, 32.89], [4.83, 3.45, 32.59], [2.66, 7.33, 31.71], [2.65, 3.43, 31.72], [0.48, 6.48, 31.77], [4.85, 0.47, 31.68], [0.46, 3.48, 30.84], [3.31, 5.39, 30.58], [5.47, 1.55, 29.6], [5.47, 5.44, 29.76], [3.28, 2.38, 29.62], [2.04, 0.59, 29.56], [2.03, 5.33, 28.86], [4.74, 7.28, 28.37], [2.76, 3.49, 27.62], [2.54, 7.23, 27.52], [0.54, 2.84, 27.74], [4.85, 4.39, 26.83], [0.4, 6.45, 26.82]], "relaxed_positions_A": [[5.57, 0.75, 6.86], [2.64, 2.34, 7.49], [1.6, 1.05, 7.01], [4.28, 1.63, 7.34], [2.19, 3.83, 7.14], [0.08, 6.88, 7.35], [2.95, 6.31, 7.71], [1.68, 7.31, 7.97], [4.45, 6.42, 8.47], [4.41, 1.58, 9.15], [2.66, 4.72, 8.46], [4.35, 4.86, 9.15], [2.89, 2.3, 9.3], [1.59, 7.73, 9.64], [4.46, 7.7, 9.65], [0.17, 2.43, 9.64], [1.47, 4.97, 9.77], [5.58, 4.11, 10.08], [1.6, 1.61, 10.17], [1.62, 6.41, 10.72], [4.44, 7.4, 11.32], [0.22, 6.51, 11.74], [3.02, 6.5, 11.72], [5.3, 3.87, 11.81], [1.53, 1.69, 11.89], [4.34, 1.16, 12.19], [5.61, 2.3, 12.46], [5.61, 5.22, 12.85], [2.81, 1.35, 13.01], [2.81, 6.17, 13.4], [1.53, 5.03, 13.67], [4.34, 5.56, 13.97], [2.49, 7.74, 14.05], [0.22, 2.66, 14.15], [3.02, 2.63, 14.17], [1.64, 3.56, 14.58], [4.45, 2.56, 15.16], [4.45, 5.5, 15.71], [2.81, 0.22, 15.73], [4.34, 1.03, 15.98], [3.02, 6.32, 16.26], [1.64, 3.87, 16.28], [4.45, 3.87, 16.28], [0.22, 6.32, 16.3], [1.53, 1.03, 16.59], [5.61, 0.22, 16.83], [1.64, 5.5, 16.86], [1.64, 2.56, 17.4], [4.45, 3.56, 17.98], [0.22, 2.63, 18.4], [3.02, 2.66, 18.42], [5.3, 0.0, 18.52], [1.53, 5.56, 18.59], [4.34, 5.03, 18.9], [5.61, 6.17, 19.17], [5.61, 1.35, 19.55], [2.81, 5.22, 19.72], [2.81, 2.3, 20.1], [1.53, 1.16, 20.37], [4.34, 1.69, 20.67], [2.49, 3.88, 20.77], [0.22, 6.52, 20.85], [3.03, 6.5, 20.87], [1.64, 7.41, 21.28], [4.45, 6.44, 21.87], [4.45, 1.65, 22.41], [2.79, 4.13, 22.46], [4.32, 4.94, 22.75], [3.03, 2.48, 22.93], [1.64, 7.72, 22.96], [4.45, 0.01, 22.98], [0.21, 2.51, 23.01], [1.52, 4.94, 23.37], [5.6, 4.15, 23.6], [1.65, 1.62, 23.45], [1.69, 6.49, 24.21], [4.35, 7.44, 24.69], [0.22, 6.68, 25.17], [2.99, 6.63, 25.29], [5.28, 3.83, 25.28], [1.58, 1.64, 25.14], [4.34, 1.22, 25.48], [0.09, 2.19, 25.71], [2.86, 1.55, 26.33], [4.82, 2.62, 49.21], [2.61, 7.44, 48.16], [2.75, 3.23, 48.17], [0.47, 6.6, 48.44], [4.77, 0.61, 48.19], [0.49, 3.39, 47.53], [3.26, 5.36, 47.32], [5.47, 1.54, 46.11], [5.44, 5.41, 46.35], [3.29, 2.38, 46.13], [2.01, 0.68, 46.2], [2.03, 5.39, 45.46], [4.84, 7.3, 45.07], [2.65, 3.49, 44.16], [2.65, 7.32, 44.18], [0.46, 2.63, 44.13], [4.85, 4.38, 44.2], [0.46, 7.33, 43.29], [3.27, 1.53, 43.0], [5.45, 5.4, 42.11], [5.45, 1.53, 42.11], [3.26, 6.27, 42.11], [2.03, 4.52, 42.11], [2.02, 1.53, 41.23], [4.83, 3.46, 40.93], [2.65, 7.34, 40.04], [2.64, 3.46, 40.04], [0.45, 6.46, 40.05], [4.84, 0.47, 40.04], [0.46, 3.46, 39.16], [3.27, 5.4, 38.86], [5.45, 1.53, 37.98], [5.45, 5.4, 37.98], [3.26, 2.4, 37.98], [2.03, 0.65, 37.98], [2.02, 5.4, 37.1], [4.83, 7.33, 36.8], [2.65, 3.46, 35.91], [2.64, 7.33, 35.91], [0.45, 2.59, 35.91], [4.84, 4.34, 35.91], [0.46, 7.33, 35.03], [3.27, 1.53, 34.73], [5.45, 5.4, 33.85], [5.45, 1.53, 33.85], [3.26, 6.27, 33.85], [2.03, 4.52, 33.85], [2.02, 1.53, 32.96], [4.83, 3.46, 32.67], [2.66, 7.34, 31.78], [2.65, 3.45, 31.79], [0.48, 6.47, 31.82], [4.86, 0.48, 31.74], [0.47, 3.48, 30.9], [3.29, 5.4, 30.63], [5.48, 1.55, 29.66], [5.46, 5.44, 29.8], [3.3, 2.42, 29.68], [2.07, 0.63, 29.62], [2.03, 5.33, 28.9], [4.73, 7.29, 28.42], [2.78, 3.51, 27.68], [2.54, 7.23, 27.58], [0.54, 2.83, 27.77], [4.84, 4.38, 26.84], [0.38, 6.44, 26.83]], "largest_force_eV_per_A": 0.032}, "notes_on_the_results": {"warnings": ["Alone, the slab of Si₃N₄ has states deep in its gap, as a face that isn't fully reconstructed does. Its bare levels, the dipole and the work may therefore be far from a real surface's, and so may the line-up where the crystals hardly bond.", "Alone, the slab of PtP₂ has states deep in its gap, as a face that isn't fully reconstructed does. Its bare levels, the dipole and the work may therefore be far from a real surface's, and so may the line-up where the crystals hardly bond.", "The joined cell has next to no gap in r²SCAN, so the offsets depend on how the states there are filled."]}, "run_times": ["structure search with the learned potential PET-MAD and D3 (150 atoms): 710 s on 16 vCPUs (AMD EPYC).", "r²SCAN+rVV10 potentials and edges of a bulk crystal in our DFT code, 2 runs (12 to 28 atoms): 4 to 8 s each on 16 vCPUs (AMD EPYC).", "HSE06 band edges of a bulk crystal in our DFT code, 2 runs (12 to 28 atoms): 7 to 12 s each on 16 vCPUs (AMD EPYC).", "r²SCAN+rVV10 relaxation of a slab in our DFT code, 5 runs (66 to 150 atoms): 55 to 1,745 s each on 16 vCPUs (AMD EPYC, Intel Xeon).", "r²SCAN+rVV10 single point of a slab in our DFT code, 5 runs (66 to 150 atoms): 40 to 494 s each on 16 vCPUs (AMD EPYC, Intel Xeon)."]}